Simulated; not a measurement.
{"formula": "BaSc2(P2O7)2", "space_group": "P-1", "property": "orbital make-up of the electronic states", "method": {"name": "r²SCAN, with Löwdin's projections of the states", "program": "our DFT code", "known_error": "In our tests on 61 crystals, our DFT code and VASP agreed within 0.05 eV on a centre and 1 point on a share nine times in ten, but another choice of orbitals often changes a share by 10 to 60% of itself, and typically moves a centre by 0.1 eV, or by 0.3 for an early metal's d and 0.7 for a metal's p."}, "notes": ["Our DFT code projects the states on free atoms' orbitals, made orthogonal by Löwdin's method, and our own script averages over energy, so counts and shares are approximate.", "A shell's centre is the mean energy of the middle 80% of its filled states, over all its element's atoms, and its marks are the means around their 10% and 90% points. Its count includes its share of the bonds, so a formally empty shell has one too.", "What a shell has below the lowest energy that is counted, as in the 2s bands of N, O and F, is left out, so its count can be short.", "Energies are from the valence-band top, and states are counted down to −12 eV, or −17 for Ba 5p. A shell may have gaps between its marks, so its centre is a mean and needn't be a level. Weight in a distant band can pull a mark far out, and the centre too.", "The shares of the highest filled and the lowest empty state are means over any states that are degenerate with them. Those within 0.3 eV can differ, since a flatter band nearby can outweigh that state.", "The rest of the states lies in shells that aren't named, such as most elements' outer s, or in no orbital, as between the atoms. Most metals' empty p shells aren't projected on, so their neighbours' counts and shares take in part of that weight.", "The empty d shell of Ba is projected on for the shares, and not for the counts.", "The d shells of Ba and Sc are wide enough to take in part of the neighbours' states, so their weight in the filled states can be too high.", "These states are calculated without spin–orbit coupling, which would split Ba 5p.", "The remaining notes are on the crystal's structure and ground state.", "The gap in r²SCAN is typically 20 to 30% too narrow, by our tests."], "structure": {"cell": {"a": 6.342, "b": 6.43, "c": 8.031, "alpha": 95.88, "beta": 100.57, "gamma": 107.18}, "sites": [["Ba", "1a", 0, 0, 0], ["Sc", "2i", 0.3784, 0.6961, 0.2279], ["P", "2i", 0.1865, 0.4703, 0.8099], ["P", "2i", 0.4734, 0.2476, 0.3324], ["O", "2i", 0.0573, 0.6689, 0.2638], ["O", "2i", 0.2161, 0.6459, 0.9625], ["O", "2i", 0.2732, 0.5992, 0.6623], ["O", "2i", 0.3094, 0.3569, 0.244], ["O", "2i", 0.326, 0.3168, 0.851], ["O", "2i", 0.4287, 0.0276, 0.2184], ["O", "2i", 0.4661, 0.2311, 0.5163]], "relaxed_in": "r²SCAN", "starting_structure": "a guess, made by putting other elements into another crystal's structure, and relaxing or resizing it with learned potentials"}, "values": {"filled_shells": {"Ba 5p": {"electrons_per_atom": 6.0, "centre_eV": -10.56, "lower_mark_eV": -10.6, "upper_mark_eV": -10.1}, "Sc 3d": {"electrons_per_atom": 1.1, "centre_eV": -3.24, "lower_mark_eV": -6.1, "upper_mark_eV": -0.8}, "P 3p": {"electrons_per_atom": 1.1, "centre_eV": -5.01, "lower_mark_eV": -8.3, "upper_mark_eV": -2.3}, "O 2p": {"electrons_per_atom": 5.0, "centre_eV": -2.59, "lower_mark_eV": -6.1, "upper_mark_eV": -0.5}}, "shares_within_0.3_eV_of_the_valence_band_top_percent": {"O 2p": 97, "Sc 3d": 1, "the rest": 1}, "shares_within_0.3_eV_of_the_conduction_band_bottom_percent": {"Sc 3d": 87, "O 2p": 5, "P 3p": 2, "Ba 5d": 2, "the rest": 3}, "shares_of_the_highest_filled_state_percent": {"O 2p": 98, "Sc 3d": 1, "the rest": 1}, "shares_of_the_lowest_empty_state_percent": {"Sc 3d": 83, "Ba 5d": 6, "O 2p": 4, "P 3p": 2, "the rest": 5}}, "ground_state": {"method": "r²SCAN", "program": "our DFT code", "energy_above_hull_meV_per_atom": 0, "magnetic_order": "none"}, "notes_on_the_results": {"notes": ["The highest energy at which Ba 5p holds most of the states is −10.49 eV, and the next band begins 0.95 eV above that."]}, "run_times": {"this_property": ["Our DFT code, r²SCAN single point with density of states, 2 runs (21 atoms, 80 k-points, 630-point k-mesh for the density of states): 44 to 55 s each on 16 vCPUs (AMD EPYC).", "Of these, the runs added for the analysis of the shells (methods run: r²SCAN) used 12 vCPU-minutes.", "Of these, the runs added for the analysis of the band edges (methods run: r²SCAN) used 15 vCPU-minutes.", "A calculation may also rest on runs that weren't added for it."]}}